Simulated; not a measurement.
{"material": "amorphous Si₈₇La₁₃ oxynitride with 27% N", "family": "silicate, aluminate and oxynitride glasses", "design": {"Al": 0, "Mg": 0, "Sr": 0, "La": 13, "Y": 0, "Sc": 0, "Ta": 0, "Ti": 0, "nitrogen": 27}, "nominal_atomic_percent": {"Si": 32.16, "La": 4.81, "O": 46.01, "N": 17.02}, "method": "One small cell of this glass, which a learned potential quenched from the melt. r²SCAN in the DFT code relaxed the atoms without spin, in a cell whose volume the potential had set, and HSE06 was run on the result. A gap lies between a cell's highest filled and lowest empty levels at Γ, so tail and defect states count. The formation energy is from the elements' crystals and O₂ and N₂ molecules, with no correction. The quench is many orders of magnitude faster than any real melt's, and the glass has no hydrogen or pores, so a deposited film may be denser or lighter. This composition may crystallise, unmix or lose nitrogen when it is really melted.", "check_against_measurements": "None of these values has been checked against measurements.", "atoms_in_the_cell": {"La": 4, "N": 14, "O": 37, "Si": 26}, "shows_crystalline_order": false, "formation_energy_ev_per_atom": -2.438, "r2scan_gap_ev": 3.669, "hse06_gap_ev": 4.694, "relaxation": {"converged": true, "steps": 7, "energy_change_ev": -0.116, "largest_force_left_ev_per_angstrom": 0.057}, "structure_from_the_learned_potential": {"cubic_cell_side_angstrom": 10.335, "positions_angstrom": {"La": [[1.411, 2.878, 9.266], [10.164, 0.507, 2.944], [6.427, 0.36, 2.614], [1.28, 6.454, 7.949]], "N": [[9.856, 10.11, 9.534], [4.52, 10.051, 1.186], [0.219, 7.79, 3.351], [2.284, 1.027, 2.636], [5.531, 6.987, 5.346], [2.878, 1.303, 5.445], [8.236, 6.223, 4.361], [7.566, 5.821, 0.151], [10.208, 6.055, 1.144], [4.9, 2.861, 6.434], [6.316, 5.971, 2.764], [0.456, 1.365, 7.406], [1.964, 8.8, 8.619], [0.661, 9.916, 5.115]], "O": [[3.992, 0.19, 7.453], [6.487, 2.629, 0.173], [6.682, 3.63, 4.196], [8.317, 10.322, 6.993], [9.084, 3.594, 0.026], [7.568, 2.304, 6.229], [1.086, 8.641, 0.894], [2.771, 3.577, 3.8], [8.614, 7.959, 9.211], [3.51, 7.835, 6.859], [3.987, 2.319, 0.986], [2.322, 5.706, 2.338], [4.731, 8.759, 9.031], [8.413, 4.288, 2.333], [3.039, 5.833, 4.994], [5.429, 7.462, 0.749], [6.702, 8.661, 3.461], [0.435, 7.231, 5.676], [4.272, 3.273, 9.005], [2.391, 4.049, 7.458], [2.815, 8.249, 4.455], [8.979, 8.663, 1.399], [1.18, 3.61, 1.075], [5.089, 4.783, 0.688], [8.144, 0.587, 4.304], [6.846, 4.774, 6.456], [5.82, 0.525, 5.564], [8.384, 1.302, 1.342], [0.544, 5.152, 4.192], [2.01, 5.482, 9.889], [2.089, 0.612, 0.004], [9.419, 5.726, 8.346], [0.735, 2.066, 4.583], [8.361, 1.689, 8.913], [6.929, 9.586, 0.113], [4.585, 5.445, 7.406], [6.827, 6.774, 7.943]], "Si": [[6.451, 3.37, 5.82], [7.447, 4.904, 3.47], [5.325, 8.978, 0.17], [8.531, 9.185, 10.221], [8.091, 2.27, 0.059], [8.858, 4.972, 0.905], [1.171, 8.441, 4.681], [9.383, 0.69, 8.082], [4.006, 3.921, 7.499], [2.159, 5.064, 3.834], [8.104, 6.454, 8.926], [1.179, 9.595, 9.85], [10.317, 7.701, 1.668], [1.431, 5.199, 1.043], [4.389, 1.184, 6.217], [3.511, 9.049, 8.012], [7.509, 0.744, 5.783], [3.795, 7.253, 5.346], [5.965, 6.079, 6.789], [6.087, 6.034, 1.067], [9.935, 6.492, 4.381], [1.146, 0.985, 5.892], [2.331, 2.026, 3.975], [3.248, 0.834, 1.271], [6.671, 7.164, 3.989], [4.987, 3.274, 0.138]]}}, "structure_relaxed_by_dft": {"cubic_cell_side_angstrom": 10.335, "positions_angstrom": {"La": [[1.422, 2.906, 9.284], [10.182, 0.539, 2.964], [6.453, 0.333, 2.564], [1.224, 6.477, 7.976]], "N": [[9.844, 10.088, 9.521], [4.519, 10.04, 1.142], [0.226, 7.791, 3.346], [2.359, 1.039, 2.66], [5.531, 6.994, 5.358], [2.889, 1.326, 5.46], [8.236, 6.222, 4.354], [7.557, 5.808, 0.168], [10.209, 6.045, 1.158], [4.912, 2.876, 6.449], [6.311, 5.956, 2.771], [0.475, 1.342, 7.404], [1.966, 8.807, 8.63], [0.663, 9.93, 5.096]], "O": [[3.966, 0.207, 7.472], [6.486, 2.648, 0.102], [6.691, 3.641, 4.225], [8.329, 10.32, 6.979], [9.087, 3.603, 0.03], [7.585, 2.308, 6.249], [1.084, 8.628, 0.879], [2.774, 3.6, 3.82], [8.662, 7.916, 9.211], [3.491, 7.836, 6.86], [3.989, 2.312, 0.949], [2.324, 5.708, 2.335], [4.751, 8.731, 8.99], [8.417, 4.277, 2.339], [3.031, 5.856, 4.994], [5.421, 7.45, 0.739], [6.697, 8.64, 3.455], [0.435, 7.247, 5.676], [4.233, 3.288, 8.991], [2.386, 4.06, 7.422], [2.824, 8.282, 4.472], [8.966, 8.641, 1.399], [1.158, 3.585, 1.136], [5.076, 4.776, 0.673], [8.118, 0.595, 4.306], [6.874, 4.792, 6.477], [5.815, 0.54, 5.574], [8.363, 1.315, 1.306], [0.541, 5.162, 4.188], [1.96, 5.416, 9.897], [2.058, 0.619, 0.032], [9.385, 5.671, 8.353], [0.758, 2.069, 4.58], [8.401, 1.726, 8.882], [6.933, 9.542, 0.095], [4.6, 5.451, 7.429], [6.821, 6.784, 7.969]], "Si": [[6.465, 3.38, 5.849], [7.453, 4.887, 3.472], [5.316, 8.956, 0.142], [8.532, 9.142, 10.218], [8.086, 2.288, 0.027], [8.862, 4.974, 0.914], [1.179, 8.45, 4.677], [9.398, 0.685, 8.073], [3.991, 3.942, 7.489], [2.161, 5.083, 3.838], [8.092, 6.426, 8.941], [1.173, 9.603, 9.858], [10.314, 7.698, 1.665], [1.419, 5.164, 1.07], [4.39, 1.197, 6.237], [3.506, 9.051, 8.007], [7.502, 0.755, 5.79], [3.784, 7.272, 5.347], [5.967, 6.088, 6.804], [6.068, 6.021, 1.071], [9.943, 6.505, 4.391], [1.162, 0.992, 5.891], [2.352, 2.05, 3.983], [3.258, 0.829, 1.257], [6.671, 7.155, 3.988], [4.981, 3.271, 0.103]]}}, "run_times": ["a learned potential's quench at 7 K/ps in LAMMPS, 4 melts to a run, 4 runs (398 to 403 atoms): 5,073 to 5,853 s each on 4 vCPUs (AMD EPYC).", "a learned potential's quench of 6 small cells in LAMMPS (81 atoms): 207 s on 4 vCPUs (AMD EPYC).", "r²SCAN relaxation, 6 runs (79 to 81 atoms): 20 to 80 s each on 16 vCPUs (AMD EPYC, Intel Xeon).", "r²SCAN single point, 6 runs (79 to 81 atoms): 5 to 21 s each on 16 vCPUs (AMD EPYC, Intel Xeon).", "HSE06 single point, 6 runs (79 to 81 atoms): 12 to 60 s each on 16 vCPUs (AMD EPYC, Intel Xeon)."]}